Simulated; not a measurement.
{"material": "Fm-3m Al(100) on Ibam SiSe₂(010)", "family": "metals on semiconductors and insulators", "design": {"substrate": "SiSe2", "film": "Al", "fit": 1}, "method": "One abrupt interface between two stoichiometric slabs in vacuum, at 0 K, with the film strained to the substrate. Indices are on the axes of each space group's standard setting. Each crystal was relaxed beforehand in r²SCAN+rVV10 in VASP. The learned potential PET-MAD ranked its faces and endings, and with D3 chose the arrangement, and but for magnetic metals and some other magnets set the film's thinning and inner displacements and each slab's far face, which DFT holds as they are. r²SCAN+rVV10 in our DFT code (PAW, 480 eV, dipole correction) relaxed up to 6 Å on each side of the interface, and the same atoms of each slab alone, for up to three pairs of endings. The values are those of the pair with the highest work of separation less the cost of its two cuts, which is the potential's less what the bare slabs gain in DFT. Band edges are those of the unstrained bulk crystals in HSE06, plus any spin–orbit shift from r²SCAN in VASP, lined up by the atoms' potentials in each slab's middle, and followed to the interface along any field there.", "check_against_measurements": {"summary": "The barriers were compared with published measurements on 249 pairs, whatever face was measured and with a pair's two barriers related by its measured gap, and were 0.45 eV off for electrons and 0.53 for holes (root mean square), with the largest misses on wide gaps. Their differences between two substrates under one metal beat predicting none, though for electrons only narrowly without the gaps of over 5 eV, but those between two metals on one substrate didn't: they were 0.44 eV off against 0.38, though 70% of those measured at 0.2 eV or more had the right sign. The works were compared with those of 62 pairs, mostly from liquid drops on ceramics or glass and then raised by 28% (the median by which the solid metals' calculated surface energies exceed their liquids' measured surface tensions), and were 0.76 J/m² too high on average, most of all on nitrides, SiC and diamond, and their differences were worse than predicting none (1.04 against 0.54 J/m²). The dipole is unchecked. Where two metals' barriers were calculated to differ by 0.65 eV or more, the measured difference was typically a third of that, so a ranking of metals is the calculation's, and may not hold in real contacts. The 25 electron barriers that were calculated at 0.6 eV or less, with 1.5 eV or more for holes, were 0.5 eV too low on average. About a fifth of the library was added after this comparison: most of its magnets, ordered alloys and semimetals, every crystal of over 24 atoms, and those with Pr, Nd or a noble gas. Eleven electron barriers with those metals, seven of them Cr's, were then 0.77 eV off, or 0.43 without Cr on BN, which was 2.2 eV too low. Three more were stopped unfinished.", "properties": {"electron barrier": {"bar": "missed, with an error in a change of substrate of 0.63 eV, against a bar of 0.40 and 1.31 for predicting no change", "least_change_taken_as_resolved": "0.65 eV"}, "hole barrier": {"bar": "missed, with an error in a change of substrate of 0.80 eV, against a bar of 0.40 and 1.71 for predicting no change", "least_change_taken_as_resolved": "0.8 eV"}}, "failed": {"a barrier's change between two metals on one substrate": "an error of 0.44 eV, against a bar of 0.40 and 0.38 for predicting no change", "work of separation": "an error in a change of 1.04 J/m², against a bar of 0.45 and 0.54 for predicting no change"}}, "warnings": ["Nothing tests how far the two crystals would react in time, or whether this interface could be grown. Other faces, endings or oxygen contents can give very different values."], "caution": "Some of these results are doubtful; see the notes after them.", "substrate": {"formula": "SiSe2", "space_group": "Ibam", "lattice_lengths_A": [6.008, 9.642, 5.851], "face": "(010)", "cells_in_the_ending": 1, "outer_planes_before_relaxing": "Se₂, Si₂ at 1.2 Å, Se₂ at 2.4 Å", "on_the_relaxed_bare_face": "each element's outermost atom lies at a depth of 0.0 Å for Se and 1.2 Å for Si", "hse06_gap_eV": 2.66, "r2scan_rvv10_gap_without_spin_orbit_coupling_eV": 2.04, "spin_orbit_coupling_included": true, "bare_ionisation_energy_eV": 6.22, "bare_electron_affinity_eV": 3.56}, "film": {"formula": "Al", "space_group": "Fm-3m", "lattice_lengths_A": [3.978, 3.978, 3.978], "face": "(100)", "cells_in_the_ending": 1, "outer_planes_before_relaxing": "Al, Al at 2.0 Å", "note": "The lattice lengths are the unstrained crystal's, and the bare levels the strained film's.", "bare_work_function_eV": 4.35}, "fit": "9 cells of Al(100) on 2 of SiSe₂(010), with [01-1] along [101], in 70.3 Å² and 102 atoms; the film is strained by +0.7% and −1.9% in the plane and +0.9% along its normal", "values": {"electron_barrier_eV": 0.6, "hole_barrier_eV": 2.06, "work_of_separation_J_per_m2": 0.25, "shortest_distance_across_A": 3.32, "interface_dipole_eV": 0.19}, "standard_errors": {}, "definitions": {"electron_barrier_eV": "The substrate's conduction edge less the Fermi level.", "hole_barrier_eV": "The Fermi level less the substrate's valence edge.", "work_of_separation_J_per_m2": "The energy to part the interface into two relaxed slabs, with the film still strained.", "shortest_distance_across_A": "The shortest distance between an atom of the substrate and one of the film.", "interface_dipole_eV": "How far joining raises the film's levels against the substrate's, from where a common vacuum level puts them."}, "search": ["the learned potential PET-MAD, with D3's dispersion, relaxed 32 placings, and has a work of separation of 0.26 J/m² for this one", "SiSe₂ ends, before relaxing and in one cell of its face, in Se₂, Si₂ at 1.2 Å, Se₂ at 2.4 Å"], "other_endings": [], "bonding": "shortest distance across 3.32 Å (Al–Se, the film's atom first); contacts within 1.17 times their covalent radii and 0.7 Å of both atoms' shortest: none", "structure": {"cell_A": [[5.851, 6.008, 0.0], [-5.851, 6.008, 0.0], [0.0, 0.0, 43.2]], "symbols": "Se Se Si Si Se Se Se Se Si Si Se Se Se Se Si Si Se Se Se Se Si Si Se Se Se Se Si Si Se Se Se Se Si Si Se Se Se Se Si Si Se Se Se Se Si Si Se Se Al Al Al Al Al Al Al Al Al Al Al Al Al Al Al Al Al Al Al Al Al Al Al Al Al Al Al Al Al Al Al Al Al Al Al Al Al Al Al Al Al Al Al Al Al Al Al Al Al Al Al Al Al Al", "substrate_atoms": 48, "positions_from_the_learned_potential_A": [[-0.0, 4.27, 6.6], [-2.93, 7.78, 6.59], [-1.46, 9.02, 7.82], [1.46, 3.01, 7.81], [-0.0, 1.74, 9.02], [2.92, 4.28, 9.02], [-2.93, 7.29, 11.48], [-0.0, 4.73, 11.48], [-4.39, 6.01, 12.67], [-1.46, 6.01, 12.67], [2.93, 4.73, 13.87], [-0.0, 1.28, 13.87], [-0.0, 4.29, 16.3], [-2.93, 7.73, 16.3], [-1.46, 9.01, 17.5], [1.46, 3.0, 17.5], [0.0, 1.72, 18.69], [2.93, 4.29, 18.69], [-2.93, 7.22, 20.99], [0.1, 4.72, 21.12], [-4.39, 5.96, 22.2], [-1.47, 5.96, 22.21], [2.92, 5.01, 23.76], [0.12, 1.29, 23.52], [-0.0, 10.27, 6.6], [2.92, 7.78, 6.59], [-1.46, 3.01, 7.82], [1.46, 9.02, 7.81], [-0.0, 7.75, 9.02], [-2.93, 4.28, 9.02], [2.93, 7.29, 11.48], [0.0, 10.73, 11.48], [1.46, 6.01, 12.67], [4.39, 6.01, 12.67], [-2.93, 4.73, 13.87], [-0.0, 7.29, 13.87], [0.0, 10.29, 16.3], [2.93, 7.73, 16.3], [-1.46, 3.0, 17.5], [1.46, 9.01, 17.5], [0.0, 7.73, 18.69], [-2.93, 4.29, 18.69], [2.92, 7.37, 21.12], [-0.12, 10.72, 21.12], [1.45, 6.12, 22.34], [4.39, 6.11, 22.34], [-2.93, 4.63, 23.39], [-0.14, 7.3, 23.52], [0.97, 2.31, 36.61], [-0.98, 2.31, 34.57], [0.97, 2.31, 32.55], [-0.96, 2.31, 30.53], [0.95, 2.31, 28.48], [-1.12, 2.34, 26.49], [2.92, 4.31, 36.61], [0.97, 4.31, 34.57], [2.92, 4.31, 32.55], [0.97, 4.32, 30.51], [2.92, 4.3, 28.45], [0.91, 4.25, 26.47], [4.87, 6.31, 36.61], [2.92, 6.31, 34.57], [4.87, 6.31, 32.55], [2.92, 6.31, 30.51], [4.86, 6.31, 28.48], [2.92, 6.26, 26.39], [-2.93, 6.31, 36.61], [-4.88, 6.31, 34.57], [-2.93, 6.31, 32.55], [-4.88, 6.31, 30.51], [-2.93, 6.33, 28.5], [-4.94, 6.35, 26.44], [-0.98, 8.32, 36.61], [-2.93, 8.32, 34.57], [-0.98, 8.32, 32.55], [-2.93, 8.32, 30.51], [-0.96, 8.31, 28.48], [-2.93, 8.27, 26.45], [0.97, 10.32, 36.61], [-0.98, 10.32, 34.57], [0.97, 10.32, 32.55], [-0.98, 10.32, 30.51], [0.99, 10.33, 28.51], [-0.92, 10.26, 26.47], [-0.98, 4.31, 36.61], [-2.93, 4.31, 34.57], [-0.98, 4.31, 32.55], [-2.93, 4.31, 30.53], [-1.0, 4.32, 28.51], [-2.93, 4.44, 26.39], [0.97, 6.31, 36.61], [-0.98, 6.31, 34.57], [0.97, 6.31, 32.55], [-0.98, 6.31, 30.51], [0.98, 6.31, 28.48], [-0.92, 6.35, 26.43], [2.92, 8.32, 36.61], [0.97, 8.32, 34.57], [2.92, 8.32, 32.55], [0.95, 8.32, 30.53], [2.92, 8.33, 28.55], [1.11, 8.35, 26.49]], "relaxed_positions_A": [[-0.0, 4.27, 6.6], [-2.93, 7.78, 6.59], [-1.46, 9.02, 7.82], [1.46, 3.01, 7.81], [-0.0, 1.74, 9.02], [2.92, 4.28, 9.02], [-2.93, 7.29, 11.48], [0.0, 4.73, 11.48], [-4.39, 6.01, 12.67], [-1.46, 6.01, 12.67], [2.93, 4.73, 13.87], [0.0, 1.28, 13.87], [0.0, 4.29, 16.3], [-2.93, 7.73, 16.3], [-1.46, 9.01, 17.5], [1.46, 3.0, 17.5], [0.0, 1.72, 18.69], [2.93, 4.29, 18.69], [-2.93, 7.3, 20.98], [0.03, 4.71, 21.0], [-4.39, 6.0, 22.15], [-1.47, 6.0, 22.15], [2.92, 4.78, 23.42], [0.03, 1.3, 23.36], [-0.0, 10.27, 6.6], [2.92, 7.78, 6.59], [-1.46, 3.01, 7.82], [1.46, 9.02, 7.81], [-0.0, 7.75, 9.02], [-2.93, 4.28, 9.02], [2.93, 7.29, 11.48], [0.0, 10.73, 11.48], [1.46, 6.01, 12.67], [4.39, 6.01, 12.67], [-2.93, 4.73, 13.87], [0.0, 7.29, 13.87], [0.0, 10.29, 16.3], [2.93, 7.73, 16.3], [-1.46, 3.0, 17.5], [1.46, 9.01, 17.5], [0.0, 7.73, 18.69], [-2.93, 4.29, 18.69], [2.92, 7.34, 21.02], [-0.04, 10.72, 21.0], [1.46, 6.04, 22.19], [4.38, 6.04, 22.18], [-2.93, 4.68, 23.31], [-0.04, 7.3, 23.36], [0.97, 2.31, 36.61], [-0.98, 2.31, 34.57], [0.97, 2.31, 32.55], [-0.98, 2.31, 30.52], [0.97, 2.31, 28.59], [-1.02, 2.33, 26.63], [2.92, 4.31, 36.61], [0.97, 4.31, 34.57], [2.92, 4.32, 32.55], [0.97, 4.32, 30.52], [2.92, 4.31, 28.57], [0.95, 4.3, 26.61], [4.87, 6.32, 36.61], [2.92, 6.32, 34.57], [4.87, 6.32, 32.55], [2.92, 6.32, 30.52], [4.87, 6.32, 28.59], [2.92, 6.33, 26.61], [-2.93, 6.32, 36.61], [-4.88, 6.32, 34.57], [-2.93, 6.32, 32.55], [-4.88, 6.32, 30.52], [-2.93, 6.33, 28.6], [-4.89, 6.32, 26.62], [-0.98, 8.32, 36.61], [-2.93, 8.32, 34.57], [-0.98, 8.32, 32.55], [-2.93, 8.32, 30.52], [-0.98, 8.32, 28.59], [-2.93, 8.3, 26.6], [0.97, 10.32, 36.61], [-0.98, 10.32, 34.57], [0.97, 10.32, 32.55], [-0.98, 10.32, 30.52], [0.96, 10.33, 28.6], [-0.96, 10.31, 26.61], [-0.98, 4.31, 36.61], [-2.93, 4.31, 34.57], [-0.98, 4.32, 32.55], [-2.93, 4.32, 30.52], [-0.98, 4.32, 28.6], [-2.93, 4.35, 26.62], [0.97, 6.32, 36.61], [-0.98, 6.32, 34.57], [0.97, 6.32, 32.55], [-0.98, 6.32, 30.52], [0.97, 6.32, 28.59], [-0.97, 6.32, 26.62], [2.92, 8.32, 36.61], [0.97, 8.32, 34.57], [2.92, 8.32, 32.55], [0.97, 8.32, 30.52], [2.92, 8.32, 28.61], [1.01, 8.34, 26.63]], "largest_force_eV_per_A": 0.048}, "notes_on_the_results": {"known_limit": "Against measurements of liquid metals on crystals with a gap, this method's works of separation did worse than predicting no change. They are those of ideal, clean faces, and can be many times the measured ones, above all on diamond, SiC and nitrides. Our DFT code often warns that a k-mesh, which is shifted off Γ, lacks the crystal's symmetry. For 107 bulk crystals with that warning, the HSE06 gaps were within 0.1 eV of VASP's. Its effect on the slabs is untested. "}, "run_times": ["structure search with the learned potential PET-MAD and D3 (102 atoms): 130 s on 16 vCPUs (Intel Xeon).", "r²SCAN+rVV10 potentials and edges of a bulk crystal in our DFT code (6 atoms): 6 s on 16 vCPUs (AMD EPYC).", "HSE06 band edges of a bulk crystal in our DFT code (6 atoms): 11 s on 16 vCPUs (AMD EPYC).", "r²SCAN+rVV10 relaxation of a slab in our DFT code, 3 runs (48 to 102 atoms): 39 to 127 s each on 16 vCPUs (AMD EPYC).", "r²SCAN+rVV10 single point of a slab in our DFT code, 3 runs (48 to 102 atoms): 32 to 106 s each on 16 vCPUs (AMD EPYC, Intel Xeon)."]}